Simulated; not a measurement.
{"reaction": "RuCl2(CO)3 + SiH3 → RuCl(CO)3 + SiH3Cl", "what": "Abstraction in the gas: SiH3 takes Cl from Ru.", "about": "One reaction of two uncharged molecules in the gas. The first is a precursor for atomic layer or chemical vapour deposition, a fragment of one or the product of its earlier exchanges, and the other a co-reactant, etchant, by-product or radical that it may meet. Such reactions run where doses overlap, and are only analogues of those on a surface. The reaction was listed by rule, so the same pair may react faster in another way, and its molecules may never have been made. Each is taken as a monomer, though some, such as BH3 and many of Al's, dimerise. Formulas show which atoms are joined, and no multiple bonds.", "method": {"program": "PySCF 2.15.1, in Gaussian basis sets with density fitting. Elements beyond Kr have scalar-relativistic core potentials, and lighter ones no relativity.", "search": "The learned potential OrbMol-v2 searched each molecule's shapes, conformers and spins. It sought the path from random guesses with the bonds half made, and by drawing the free molecules together, and followed each saddle down on both sides. Isomers of one complex are taken to interconvert freely.", "structures": "The lowest few forms of each molecule and the lowest path's saddles were relaxed in ωB97X-D3(BJ), in def2-TZVP with def2-SVP on C and H. So were that path's intermediates, and the reactants' complex and the deepest one where the potential binds them by over 34 kJ/mol, in one whole spin. That functional also gave the harmonic vibrations (by finite differences), the dipoles, the Mayer bond orders and the Hirshfeld charges, whose free atoms are spherical, spin-restricted Hartree–Fock ones.", "energies": "Single points on those structures in def2-TZVPD, with no counterpoise correction. ωB97M-V is the main method, and each molecule has the spin that is lowest in it. Open shells are unrestricted, and so is a singlet saddle, pair's complex or molecule with a partly filled d shell, where ωB97X-D3(BJ) finds that lower. Those states were tested for stability only in that functional, from which the others start. The d⁰ molecules of Cr, Ru and Os were tested too, unless a doubt says otherwise, but are taken as open shells only where all four functionals prefer that by 8 kJ/mol or more, since exact exchange favours it. Other singlet molecules are restricted and untested. r²SCAN has no exact exchange, and usually puts barriers too low. Spin–orbit coupling is left out, but for the levels of free O, OH and halogen atoms, which are from separate first-order PBE0 runs in our DFT code.", "CCSD(T)": "On restricted Hartree–Fock orbitals with a frozen core, in def2-TZVPP, plus MP2's change on going to def2-QZVPP. It isn't extrapolated to a complete basis. Transition metals' outer s and p shells, and the d shells of Ga to Br and In to I, are correlated in these valence bases with no counterpoise correction, which overbinds their saddles and complexes (by up to 26 kJ/mol, or 39%, in a few tests in MP2).", "thermal_terms": "Ideal gases at 1 bar, of rigid rotors with unscaled harmonic vibrations, each in one conformer. The entropy of modes under about 100 cm⁻¹ is damped by Grimme's formula. All the methods share these terms.", "rates": "Transition-state theory from the free reactants over each saddle, with Eckart's tunnelling. That is in series with their meeting, as hard spheres 5 Å across, and with the products' parting, by detailed balance with such a meeting (or for a single product, with its falling apart at kT/h). They're forward rates, in the limit of high pressure, with any complex in a steady state. An error of 10 kJ/mol changes one eightfold at 300 °C. The shared entropies' error can be tenfold too, and isn't in the spread."}, "known_errors": ["Against measurements on small molecules, ωB97M-V missed three of our five marks. Its reaction enthalpies are off by 7 kJ/mol on average (8%) in 27 cases with no transition metal, which passed, and by 20 (24%) in 14 with one, which missed. Its 16 rates of abstraction are off threefold on average, which passed. Its 12 other rates are off twentyfold, and their changes between like cases by 106%, which missed. The worst are its only two of transition metals: Ti(NMe2)4 with NH3 is ten million times too slow, for no known reason, and Fe(CO)4 with H2, which changes spin, 20,000 times too fast. Its 20 activation energies are off by 7 kJ/mol (42%), which missed. In that order CCSD(T), which lacks that Ti case, is off by 6%, 16%, elevenfold, eightfold and 21%. Four more cases have no calculated rate. Nearly all the rates are of silanes and germanes, and none is of Mo, W, Ru, Rh or Ir, nor of an exchange between centres, a silylation, an addition to an oxo or a transfer of O.", "In 47 random cases with a rate, most of them small, a separate search from other random starts gave one over ten times higher in 1 (2%), by 300,000 times, and over ten times lower in 2.", "DFT refines only the potential's lowest saddle for a stage, unless that fails. "], "molecules": {"RuCl2(CO)3": {"spin": "singlet", "reacting_bonds": ["Ru–Cl 2.31 Å, order 0.95"], "charges_e": ["Ru +0.39"], "dipole_D": 5.61, "symmetry_number": 1}, "SiH3": {"spin": "doublet", "dipole_D": 0.01, "symmetry_number": 3}, "RuCl(CO)3": {"spin": "doublet", "charges_e": ["Ru +0.29"], "dipole_D": 3.33, "symmetry_number": 2}, "SiH3Cl": {"spin": "singlet", "reacting_bonds": ["Si–Cl 2.05 Å, order 1.13"], "charges_e": ["Si +0.34"], "dipole_D": 1.34, "symmetry_number": 3}}, "reaction_enthalpy_at_298_K_kJ_mol": {"ωB97M-V": -177.3, "PW6B95-D3(BJ)": -165.8, "PBE0-D3(BJ)": -153.0, "r²SCAN-D4": -130.0, "CCSD(T)": -158.6, "range": "47.3 kJ/mol, 30% of their mean size", "signs": "agree"}, "of_which_zero_point_kJ_mol": 6.6, "reaction_entropy_at_298_K_J_mol_K": 7.3, "ωB97M-V_reaction_free_energy_at_1_bar_kJ_mol": {"100 °C": -180.1, "200 °C": -180.7, "300 °C": -181.3, "400 °C": -181.8}, "paths": [{"whole_spin": "doublet", "tries": 80, "path": "The lowest found. A lower one may exist.", "stages": [{"no_barrier": "On the potential the free reactants can fall together into the products' complex with no barrier. ωB97X-D3(BJ) single points at 19 places on that approach, from +8 to -226 kJ/mol over those molecules in their lowest spins, show none over 4 kJ/mol, though one between two of them wouldn't show, and that functional and basis tend to bind more than ωB97M-V does."}], "lowest_complexes_found": [{"what": "the products' complex", "enthalpy_over_the_free_reactants_at_298_K_kJ_mol": {"ωB97M-V": -215.4, "PW6B95-D3(BJ)": -202.7, "PBE0-D3(BJ)": -191.2, "r²SCAN-D4": -169.1, "range": "46.3 kJ/mol, 24% of their mean size", "signs": "agree"}, "entropy_at_298_K_J_mol_K": -138.1, "parting": ["Ru–Cl 2.68 Å, order 0.32"], "forming": ["Si–Cl 2.10 Å, order 0.96"], "charge_on_the_first_reactants_atoms_e": -0.14, "spin_on_them": 0.99}, {"what": "the reactants' complex", "enthalpy_over_the_free_reactants_at_298_K_kJ_mol": {"ωB97M-V": -129.7, "PW6B95-D3(BJ)": -109.7, "PBE0-D3(BJ)": -98.7, "r²SCAN-D4": -84.2, "range": "45.5 kJ/mol, 43% of their mean size", "signs": "agree"}, "entropy_at_298_K_J_mol_K": -144.8, "parting": ["Ru–Cl 2.37 Å, order 0.92"], "forming": ["Si–Cl 2.99 Å, order 0.07"], "other_bonds_between_the_two": ["Ru–Si 2.42 Å, order 0.82"], "charge_on_the_first_reactants_atoms_e": 0.07, "spin_on_them": 0.96}]}], "rates": {"no_saddle": "The methods enter only by the reaction's free energy, so their agreement says nothing of the rate's error.", "°C": [100, 200, 300, 400], "log10_rate_constant_cm3_per_molecule_and_s": {"hard spheres": [-9.4, -9.3, -9.3, -9.2]}, "ωB97M-V_log10_chance_per_collision": [0.0, 0.0, 0.0, 0.0], "ωB97M-V_limited_at_300_°C_by": "the reactants' meeting, so this is only a ceiling, and the need to line up can make the real rate far lower"}, "run_times": ["search over shapes, conformers and spins, with the learned potential OrbMol-v2, 4 runs (4 to 9 atoms): 12 to 33 s each on 4 vCPUs (AMD EPYC, Intel Xeon).", "ωB97X-D3(BJ) relaxations and vibrations, and single points in four functionals, in PySCF (9 atoms): 884 s on 8 vCPUs (AMD EPYC).", "ωB97X-D3(BJ) relaxations and vibrations, and single points in four functionals, in PySCF, 2 runs (4 to 5 atoms): 22 to 37 s each on 4 vCPUs (AMD EPYC).", "ωB97X-D3(BJ) relaxations and vibrations, and single points in four functionals, in PySCF (8 atoms): 3,741 s on 16 vCPUs (AMD EPYC).", "search for a reaction's path, with the learned potential OrbMol-v2 (13 atoms): 252 s on 16 vCPUs (AMD EPYC).", "ωB97X-D3(BJ) single points along a path, in PySCF (13 atoms): 1,254 s on 16 vCPUs (AMD EPYC).", "ωB97X-D3(BJ) relaxation of a complex, its vibrations, and single points in four functionals, in PySCF, 2 runs (13 atoms): 1,609 to 2,633 s each on 16 vCPUs (AMD EPYC).", "CCSD(T) in a triple-zeta basis, and MP2 in that and a quadruple-zeta one, in PySCF (9 atoms): 2,289 s on 16 vCPUs (AMD EPYC).", "CCSD(T) in a triple-zeta basis, and MP2 in that and a quadruple-zeta one, in PySCF, 2 runs (4 to 5 atoms): 16 to 24 s each on 4 vCPUs (AMD EPYC).", "CCSD(T) in a triple-zeta basis, and MP2 in that and a quadruple-zeta one, in PySCF (8 atoms): 5,815 s on 32 vCPUs (AMD EPYC)."]}